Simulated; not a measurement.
{"formula": "RhAt3", "space_group": "C2/m", "property": "effective masses", "method": {"name": "r²SCAN+rVV10 without spin–orbit coupling or phonons, as the bare bands' conductivity masses, averaged over each edge's carriers at 300 K", "program": "The DFT code and BoltzTraP2 26.3.1", "known_error": "We have no test on the edges of a gap that may lie between d levels, whose masses depend strongly on the functional."}, "notes": ["The layers lie in the ab plane.", "A carrier's mass is the harmonic mean over directions.", "The distance to the next band is the least at one k-point, among the states within 0.1 eV of the edge.", "Coordinates of k are in the reciprocal axes of the conventional cell.", "The remaining notes are on the crystal's structure and ground state.", "Nearly all the compounds of At from which the hull is built are copies of like elements' compounds, so a missing competing phase is likelier than usual.", "Spin–orbit coupling, left out unless a result names it, is strong in At. In our r²SCAN tests it raised four astatides' formation energies by 0.2 eV per At atom, lowered KAtF₄'s by as much, and narrowed the astatides' gaps by up to 0.9 eV.", "With spin–orbit coupling a gap in r²SCAN+rVV10 is usually too narrow, so it needn't be nearer the real one than the gap without."], "caution": "Some of these results are doubtful; see the notes after them.", "values": {"electron_mass_mₑ": 0.7, "electron_masses_by_direction_mₑ": {"at 20° from the normal to the ab plane": 0.39, "at 20° from a": 1.1, "along b": 1.3}, "electron_mass_within_layers_mₑ": 1.1, "electron_density_of_states_mass_mₑ": 1.2, "effective_density_of_conduction_states_at_300_K_per_cm3": 3.4e+19, "conduction_bottom_at": "near k = (0.17, 1, 0.37)", "distance_to_the_next_conduction_band_eV": 0.11, "hole_mass_mₑ": 1.9, "hole_masses_by_direction_mₑ": {"at 9° from [101]": 1.1, "along b": 2.0, "at 8° from [10−1]": 4.3}, "hole_mass_within_layers_mₑ": 2.3, "hole_density_of_states_mass_mₑ": 2.8, "effective_density_of_valence_states_at_300_K_per_cm3": 1.2e+20, "valence_top_at": "near k = (0.21, 1, −0.18)", "distance_to_the_next_valence_band_eV": 0.03}, "structure": {"cell": {"a": 6.999, "b": 12.12, "c": 6.967, "beta": 107.72}, "sites": [["Rh", "4g", 0, 0.1666, 0], ["At", "4i", 0.22, 0, 0.2386], ["At", "8j", 0.2536, 0.1759, 0.7652]], "relaxed_in": "r²SCAN+rVV10", "starting_structure": "a guess, made by putting other elements into another crystal's structure, with its cell estimated from like compounds, by learned potentials and a fit to DFT's volumes"}, "ground_state": {"method": "r²SCAN+rVV10", "program": "dft", "energy_above_hull_meV_per_atom": 0, "magnetic_order": "none"}, "notes_on_the_results": {"notes": ["Spin–orbit coupling, which is left out, takes much of HSE06's gap, so the real masses may be far from these, and even several times lighter.", "HSE06 puts the valence top at zone-boundary point k = (0, 1, 0), so the holes' masses may differ from these.", "Spin–orbit coupling may invert these bands, which would make these masses false.", "The remaining notes are on the crystal's structure and ground state.", "At its size, the gap in r²SCAN+rVV10 is typically 20 to 40% too narrow, by our tests, and can be under half the real one.", "Spin–orbit coupling takes the ground state's density of states at the Fermi level from 0.00 to 0.12 per eV per atom."]}, "run_times": {"this_property": ["r²SCAN+rVV10 single point with band energies, 6 runs (8 atoms, 100 k-points): from 19 s (bands at 64 k-points) to 69 s (bands at 320 k-points) on 16 vCPUs (Intel Xeon), summing to 4.8 min.", "r²SCAN+rVV10 single point with band energies (8 atoms, 100 k-points, bands at 1 k-point): 39 s on 4 vCPUs (Intel Xeon).", "BoltzTraP2, band interpolation and Boltzmann transport (8 atoms, 6 bands, 708 irreducible k-points): 38 s on 4 vCPUs (AMD EPYC).", "Together these used 83 vCPU-minutes."]}}